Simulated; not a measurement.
{"property": "how strain changes a point defect's energies", "host": "rutile GeO2", "formula": "GeO2", "defect": "Si on a site of Ge", "symbol": "Si_Ge", "method": "Plane-wave PAW DFT, in a supercell of 144 sites with one k-point away from Γ, Gaussian smearing of 0.01 eV and no symmetry, at 0 K and without vibrations, dispersion or spin–orbit coupling. Each charge starts from its own lowest site, structure and spin, which a search of many sites, rebonded shapes and random moves had found in r²SCAN and HSE06, without strain and with an older build. HSE06 relaxed the atoms to 0.005 eV/Å without strain, and to 0.01 at each strain of the series. DD-r²SCAN and r²SCAN each moved the atoms again, without strain. Each method has its own lattice and elastic constants, and its cutoff's middle is 510 eV in HSE06, 570 eV in DD-r²SCAN and 570 eV in r²SCAN. DD-r²SCAN is a dielectric-dependent global hybrid on r²SCAN, whose 24.9% of exact exchange is the inverse of r²SCAN's optical permittivity. G₀W₀ gives only the slope of the host's gap, on r²SCAN's orbitals and lattice and among 4×4×4 k-points, and warned that its gap or screening isn't converged. Each relaxed cell was searched for lower electronic states. A strained one starts from the unstrained structure and magnetic order, so another form may come lower under strain. Dipoles come from the stress less the perfect supercell's, averaged over the defect's own symmetry.", "known_error": "Against measurements, and as a share of their mean size, HSE06 missed the volumes of 12 dopants in Si, Ge, GaAs and diamond by 20% on average, the pressure shifts of 16 levels in Si, Ge, GaAs and InP by 19%, and the traceless dipoles of 6 defects in Si and diamond by 26%, with every clear sign right. Most of those levels' shifts are largely the band's own. No other host was checked, and so no oxide or nitride.", "definitions": "Strain and stress are positive in tension. The conventional cell's a lies along x and its b in the plane of x and y, and tensors are listed as xx, yy, zz, yz, xz and xy. The elastic dipole is minus the formation energy's slope in the strain, with the atoms' chemical potentials fixed. The relaxation volume is that energy's slope in the pressure, where 1 Å³ is 6.24 meV/GPa. It's the crystal's change of volume at a fixed number of sites. An atom's listed neighbours are only its nearest, and may leave out bonds that are over about a tenth longer. Under biaxial strain the crystal is a film on the named plane with a free face, and under uniaxial stress a bar along the named direction with free sides, both by linear elasticity. The values hold only for the printed form and its copies under the host's symmetry. Any form on an unlike site or along an unlike bond wasn't strained, though it can lie close in energy and have slopes of the other sign.", "notes": [], "host_crystal": {"space_group": "P4_2/mnm", "a_b_c_Å": {"HSE06": [4.408, 4.408, 2.861], "DD-r²SCAN": [4.369, 4.369, 2.844], "r²SCAN": [4.412, 4.412, 2.87]}, "volume_per_atom_Å3": {"HSE06": 9.27, "DD-r²SCAN": 9.05, "r²SCAN": 9.31}, "bulk_modulus_GPa": {"HSE06": 244, "DD-r²SCAN": 274, "r²SCAN": 241}, "elastic_constants_in_HSE06_GPa": {"C11": 330, "C12": 179, "C13": 183, "C33": 603, "C44": 158, "C66": 261}, "band_gap_eV": {"HSE06": 3.85, "DD-r²SCAN": 5.43, "r²SCAN": 2.5}, "gap_under_pressure_meV_per_GPa": {"HSE06": 52.8, "DD-r²SCAN": 52.1, "r²SCAN": 51.4, "G₀W₀": 64.3}}, "states": [{"charge": 0, "net_spin_μB": 0, "structure_in_HSE06": {"point_group_within_0.1_Å": "mmm", "in_words": "One Si has 6 O at 1.79 to 1.85 Å, and lies on a site of Ge, which in the perfect crystal has 6 neighbours at a mean 1.89 Å.", "nearest_atoms_Å": ["Si 0.00 0.00 0.00", "O 0.83 -0.83 1.35", "O -0.83 0.83 -1.35", "O -0.83 0.83 1.35", "O 0.83 -0.83 -1.35", "O -1.31 -1.31 0.00", "O 1.31 1.31 0.00"]}, "Bader_charges_and_volumes_in_HSE06": "Si +3.31 e and 2.7 Å³; the perfect host's Ge +2.64 e and 5.9 Å³; the perfect host's O -1.32 e and 11.0 Å³", "elastic_dipole_eV": {"HSE06": [-6.6, -6.6, -10.4, 0.0, 0.0, -0.7], "DD-r²SCAN": [-6.9, -6.9, -10.6, 0.0, 0.0, -0.7], "r²SCAN": [-6.5, -6.5, -10.1, 0.0, 0.0, -0.7]}, "relaxation_volume_Å3": {"HSE06": -4.7, "DD-r²SCAN": -4.4, "r²SCAN": -4.7}, "slopes_of_the_formation_energy": {"meV_per_%_of_biaxial_strain": {"(0 0 1)": {"HSE06": 69, "DD-r²SCAN": 73, "r²SCAN": 69}}, "meV_per_%_of_strain_under_uniaxial_stress": {"[1 0 0]": {"HSE06": 19, "DD-r²SCAN": 19, "r²SCAN": 18}}}}], "agreement_of_the_methods": "Each of the defect's volumes and slopes has 3 methods. Of the 3 that aren't close to zero, they agree on every sign, and their range is a median 6% of the largest size.", "series_in_HSE06": {"hydrostatic_pressure": {"volume_change_%": [-1.5, 0.0, 1.5], "pressure_GPa": [3.84, 0.0, -3.49], "band_gap_eV": [4.052, 3.854, 3.665], "charge_0": {"change_in_formation_energy_meV": [-110, 0, 104], "mean_distance_from_Si_to_its_6_nearest_O_Å": [1.801, 1.81, 1.818]}}, "biaxial_strain_on_(0 0 1)": {"strain_%": [-2.0, -1.0, 0.0, 1.0, 2.0], "stress_GPa": [-8.97, -4.23, 0.0, 3.73, 6.98], "volume_change_per_unit_strain": 1.39, "band_gap_eV": [4.126, 3.977, 3.854, 3.756, 3.685], "charge_0": {"change_in_formation_energy_meV": [-158, -74, 0, 63, 116], "mean_distance_from_Si_to_its_6_nearest_O_Å": [1.797, 1.803, 1.81, 1.816, 1.822]}}, "uniaxial_stress_along_[1 0 0]": {"strain_%": [-1.0, 0.0, 1.0], "stress_GPa": [-2.19, 0.0, 2.19], "volume_change_per_unit_strain": 0.38, "band_gap_eV": [3.891, 3.854, 3.829], "charge_0": {"change_in_formation_energy_meV": [-18, 0, 19], "mean_distance_from_Si_to_its_6_nearest_O_Å": [1.808, 1.81, 1.811]}}}, "run_times": ["HSE06 relaxation and search for lower states of the perfect supercell, in the DFT code (144 atoms): 21 s on one H200.", "HSE06 relaxation and search for lower states, in the DFT code (144 atoms): 23 s on one H200.", "HSE06 relaxations and searches for lower states under strain of the perfect supercell, in the DFT code, 2 runs (144 atoms): 35 to 42 s each on one H200.", "HSE06 relaxations and searches for lower states under strain of the perfect supercell, in the DFT code (144 atoms): 75 s on one H100.", "HSE06 relaxations and searches for lower states under strain, in the DFT code (144 atoms): 125 s on one H200.", "DD-r²SCAN relaxation and search for lower states of the perfect supercell, in the DFT code (144 atoms): 28 s on one H200.", "DD-r²SCAN relaxation and search for lower states, in the DFT code (144 atoms): 34 s on one H200.", "r²SCAN relaxation and search for lower states of the perfect supercell, in the DFT code (144 atoms): 155 s on 8 vCPUs (Intel Xeon).", "r²SCAN relaxation and search for lower states, in the DFT code (144 atoms): 142 s on 8 vCPUs (Intel Xeon)."]}